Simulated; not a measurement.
{"series": "The 180° wall on (100), with the tetragonal pattern kept and the polar layers in register, moving so that each oxygen stays within its own tetrahedron of cations, with La in place of a cation, with a charge of −1, at (0, 0, 0) of the non-polar parent's cell, in a supercell of 192 sites", "what_changes": "the crystal", "about": "These values are gathered from the members' own records, and the series may have further members that aren't given here. A pair of members is compared in the methods that have both. The methods disagree on it if two put it in opposite orders, each by more than any stated margin, and it's otherwise too close to tell if one is within that margin. Signs are counted likewise. A percentage is null where the mean size is within the margin. Agreement between methods doesn't show that they're right.", "quantities": [{"quantity": "the defect's binding energy to the wall, in eV", "methods_and_checks": ["Plane-wave PAW DFT at 0 K in the DFT code. The structures are r²SCAN+rVV10's, and the other methods are single points on those, scaled to their own lattices. No measured binding energy was found. In cells of 1.5 to 2.25 times the area, those of 54 cases in wurtzites changed on average by 7% of their mean size (one more took another form), three in PbTiO₃ by 27% and nine in HfO₂ by 23%."], "members": [{"member": "HfO₂", "note": "At 2 of its places the flat wall was no minimum, and all or part of it moved with no barrier. A free wall's step shifts one domain by 0.7 Å against the other. The fixed cell hinders that, which favours places midway through a step. The clean barrier in this cell is 12% below that of the same wall in its narrowest cell, for equal areas.", "r²SCAN+rVV10": 0.183, "r²SCAN": 0.185, "PBEsol": 0.165, "LDA": 0.165, "HSE06": 0.169}, {"member": "Hf₀.₅Zr₀.₅O₂ (ordered, in planes that alternate along c)", "note": "A free wall's step shifts one domain by 0.6 Å against the other. The fixed cell hinders that, which favours places midway through a step. The clean barrier in this cell is 11% below that of the same wall in its narrowest cell, for equal areas.", "r²SCAN+rVV10": 0.067, "r²SCAN": 0.068, "PBEsol": 0.068, "LDA": 0.064, "HSE06": 0.076}, {"member": "ZrO₂", "note": "From 1 of its places all or part of the flat wall leant or moved, as it relaxed or in the search for lower forms. A free wall's step shifts one domain by 0.6 Å against the other. The fixed cell hinders that, which favours places midway through a step. The clean barrier in this cell is 16% below that of the same wall in its narrowest cell, for equal areas.", "r²SCAN+rVV10": 0.154, "r²SCAN": 0.158, "PBEsol": 0.142, "LDA": 0.137, "HSE06": 0.155}], "agreement": {"margin": 0.02, "all methods": {"on_each_member's_sign": {"agree": 3, "disagree": 0}, "on_each_pair's_order": {"agree": 2, "disagree": 0, "too_close_to_tell": 1}}, "r²SCAN against r²SCAN+rVV10": {"on_each_member's_sign": {"agree": 3, "disagree": 0}, "on_each_pair's_order": {"agree": 3, "disagree": 0}, "mean_difference": 0.00233, "mean_absolute_difference_as_percent_of_the_mean_size": 1.7, "mean_absolute_difference_in_changes_between_members_as_percent_of_their_mean_size": 2.6}, "PBEsol against r²SCAN+rVV10": {"on_each_member's_sign": {"agree": 3, "disagree": 0}, "on_each_pair's_order": {"agree": 3, "disagree": 0}, "mean_difference": -0.00967, "mean_absolute_difference_as_percent_of_the_mean_size": 7.7, "mean_absolute_difference_in_changes_between_members_as_percent_of_their_mean_size": 16.4}, "LDA against r²SCAN+rVV10": {"on_each_member's_sign": {"agree": 3, "disagree": 0}, "on_each_pair's_order": {"agree": 3, "disagree": 0}, "mean_difference": -0.0127, "mean_absolute_difference_as_percent_of_the_mean_size": 9.4, "mean_absolute_difference_in_changes_between_members_as_percent_of_their_mean_size": 12.9}, "HSE06 against r²SCAN+rVV10": {"on_each_member's_sign": {"agree": 3, "disagree": 0}, "on_each_pair's_order": {"agree": 2, "disagree": 0, "too_close_to_tell": 1}, "mean_difference": -0.00133, "mean_absolute_difference_as_percent_of_the_mean_size": 5.9, "mean_absolute_difference_in_changes_between_members_as_percent_of_their_mean_size": 19.8}}}, {"quantity": "the highest climb to pass the defect, in the harder direction, less the clean wall's barrier, in eV", "methods_and_checks": ["Plane-wave PAW DFT at 0 K in the DFT code. The structures are r²SCAN+rVV10's, and the other methods are single points on those, scaled to their own lattices. These barriers are for a periodic cell, and none has been checked against a measurement. In AlN eight defects' effects on one changed by 100% of their mean size, on average, in a cell of twice the area."], "members": [{"member": "HfO₂", "note": "At 2 of its places the flat wall was no minimum, and all or part of it moved with no barrier. A free wall's step shifts one domain by 0.7 Å against the other. The fixed cell hinders that, which favours places midway through a step. The clean barrier in this cell is 12% below that of the same wall in its narrowest cell, for equal areas.", "r²SCAN+rVV10": 0.191, "r²SCAN": 0.193, "PBEsol": 0.172, "LDA": 0.172, "HSE06": 0.175}, {"member": "Hf₀.₅Zr₀.₅O₂ (ordered, in planes that alternate along c)", "note": "A free wall's step shifts one domain by 0.6 Å against the other. The fixed cell hinders that, which favours places midway through a step. The clean barrier in this cell is 11% below that of the same wall in its narrowest cell, for equal areas. ", "r²SCAN+rVV10": 0.108, "r²SCAN": 0.102, "PBEsol": 0.099, "LDA": 0.097, "HSE06": 0.098}, {"member": "ZrO₂", "note": "From 1 of its places all or part of the flat wall leant or moved, as it relaxed or in the search for lower forms. A free wall's step shifts one domain by 0.6 Å against the other. The fixed cell hinders that, which favours places midway through a step. The clean barrier in this cell is 16% below that of the same wall in its narrowest cell, for equal areas.", "r²SCAN+rVV10": 0.163, "r²SCAN": 0.165, "PBEsol": 0.148, "LDA": 0.143, "HSE06": 0.161}], "agreement": {"margin": 0.02, "all methods": {"on_each_member's_sign": {"agree": 3, "disagree": 0}, "on_each_pair's_order": {"agree": 2, "disagree": 0, "too_close_to_tell": 1}}, "r²SCAN against r²SCAN+rVV10": {"on_each_member's_sign": {"agree": 3, "disagree": 0}, "on_each_pair's_order": {"agree": 3, "disagree": 0}, "mean_difference": -0.000667, "mean_absolute_difference_as_percent_of_the_mean_size": 2.2, "mean_absolute_difference_in_changes_between_members_as_percent_of_their_mean_size": 9.6}, "PBEsol against r²SCAN+rVV10": {"on_each_member's_sign": {"agree": 3, "disagree": 0}, "on_each_pair's_order": {"agree": 3, "disagree": 0}, "mean_difference": -0.0143, "mean_absolute_difference_as_percent_of_the_mean_size": 9.3, "mean_absolute_difference_in_changes_between_members_as_percent_of_their_mean_size": 12.0}, "LDA against r²SCAN+rVV10": {"on_each_member's_sign": {"agree": 3, "disagree": 0}, "on_each_pair's_order": {"agree": 3, "disagree": 0}, "mean_difference": -0.0167, "mean_absolute_difference_as_percent_of_the_mean_size": 10.8, "mean_absolute_difference_in_changes_between_members_as_percent_of_their_mean_size": 10.8}, "HSE06 against r²SCAN+rVV10": {"on_each_member's_sign": {"agree": 3, "disagree": 0}, "on_each_pair's_order": {"agree": 2, "disagree": 0, "too_close_to_tell": 1}, "mean_difference": -0.00933, "mean_absolute_difference_as_percent_of_the_mean_size": 6.1, "mean_absolute_difference_in_changes_between_members_as_percent_of_their_mean_size": 16.9}}}]}